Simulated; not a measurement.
{"reaction": "RhCl(CO) + H2S → RhH(SH)Cl(CO)", "what": "Oxidative addition in the gas: the metal inserts into the S–H bond of H2S.", "about": "One reaction of two uncharged molecules in the gas. The first is a precursor for atomic layer or chemical vapour deposition, a fragment of one or the product of its earlier exchanges, and the other a co-reactant, etchant, by-product or radical that it may meet. Such reactions run where doses overlap, and are only analogues of those on a surface. The reaction was listed by rule, so the same pair may react faster in another way, and its molecules may never have been made. Each is taken as a monomer, though some, such as BH3 and many of Al's, dimerise. Formulas show which atoms are joined, and no multiple bonds.", "method": {"program": "PySCF 2.15.1, in Gaussian basis sets with density fitting. Elements beyond Kr have scalar-relativistic core potentials, and lighter ones no relativity.", "search": "The learned potential OrbMol-v2 searched each molecule's shapes, conformers and spins. It sought the path from random guesses with the bonds half made, and by drawing the free molecules together, and followed each saddle down on both sides. Isomers of one complex are taken to interconvert freely.", "structures": "The lowest few forms of each molecule and the lowest path's saddles were relaxed in ωB97X-D3(BJ), in def2-TZVP with def2-SVP on C and H. So were that path's intermediates, and the reactants' complex and the deepest one where the potential binds them by over 34 kJ/mol, in one whole spin. That functional also gave the harmonic vibrations (by finite differences), the dipoles, the Mayer bond orders and the Hirshfeld charges, whose free atoms are spherical, spin-restricted Hartree–Fock ones.", "energies": "Single points on those structures in def2-TZVPD, with no counterpoise correction. ωB97M-V is the main method, and each molecule has the spin that is lowest in it. Open shells are unrestricted, and so is a singlet saddle, pair's complex or molecule with a partly filled d shell, where ωB97X-D3(BJ) finds that lower. Those states were tested for stability only in that functional, from which the others start. The d⁰ molecules of Cr, Ru and Os were tested too, unless a doubt says otherwise, but are taken as open shells only where all four functionals prefer that by 8 kJ/mol or more, since exact exchange favours it. Other singlet molecules are restricted and untested. r²SCAN has no exact exchange, and usually puts barriers too low. Spin–orbit coupling is left out, but for the levels of free O, OH and halogen atoms, which are from separate first-order PBE0 runs in our DFT code.", "CCSD(T)": "On restricted Hartree–Fock orbitals with a frozen core, in def2-TZVPP, plus MP2's change on going to def2-QZVPP. It isn't extrapolated to a complete basis. Transition metals' outer s and p shells, and the d shells of Ga to Br and In to I, are correlated in these valence bases with no counterpoise correction, which overbinds their saddles and complexes (by up to 26 kJ/mol, or 39%, in a few tests in MP2).", "thermal_terms": "Ideal gases at 1 bar, of rigid rotors with unscaled harmonic vibrations, each in one conformer. The entropy of modes under about 100 cm⁻¹ is damped by Grimme's formula. All the methods share these terms.", "rates": "Transition-state theory from the free reactants over each saddle, with Eckart's tunnelling. That is in series with their meeting, as hard spheres 5 Å across, and with the products' parting, by detailed balance with such a meeting (or for a single product, with its falling apart at kT/h). They're forward rates, in the limit of high pressure, with any complex in a steady state. An error of 10 kJ/mol changes one eightfold at 300 °C. The shared entropies' error can be tenfold too, and isn't in the spread."}, "known_errors": ["Against measurements on small molecules, ωB97M-V missed three of our five marks. Its reaction enthalpies are off by 7 kJ/mol on average (8%) in 27 cases with no transition metal, which passed, and by 20 (24%) in 14 with one, which missed. Its 16 rates of abstraction are off threefold on average, which passed. Its 12 other rates are off twentyfold, and their changes between like cases by 106%, which missed. The worst are its only two of transition metals: Ti(NMe2)4 with NH3 is ten million times too slow, for no known reason, and Fe(CO)4 with H2, which changes spin, 20,000 times too fast. Its 20 activation energies are off by 7 kJ/mol (42%), which missed. In that order CCSD(T), which lacks that Ti case, is off by 6%, 16%, elevenfold, eightfold and 21%. Four more cases have no calculated rate. Nearly all the rates are of silanes and germanes, and none is of Mo, W, Ru, Rh or Ir, nor of an exchange between centres, a silylation, an addition to an oxo or a transfer of O.", "In 47 random cases with a rate, most of them small, a separate search from other random starts gave one over ten times higher in 1 (2%), by 300,000 times, and over ten times lower in 2.", "DFT refines only the potential's lowest saddle for a stage, unless that fails. "], "molecules": {"RhCl(CO)": {"spin": "triplet", "other_spins_over_it_kJ_mol": {"singlet, as one determinant that mixes spins (⟨S²⟩ is 0.80 in ωB97M-V), so the pure spin's gap can be twice this": {"ωB97M-V": 21.3, "PW6B95-D3(BJ)": 18.3, "PBE0-D3(BJ)": 21.6, "r²SCAN-D4": 25.5}}, "charges_e": ["Rh +0.40"], "dipole_D": 4.34, "symmetry_number": 1}, "H2S": {"spin": "singlet", "reacting_bonds": ["S–H 1.34 Å, order 0.99"], "charges_e": ["S -0.13"], "dipole_D": 1.16, "symmetry_number": 2}, "RhH(SH)Cl(CO)": {"spin": "singlet", "reacting_bonds": ["Rh–S 2.22 Å, order 1.21", "Rh–H 1.50 Å, order 0.94"], "charges_e": ["Rh +0.35"], "dipole_D": 2.96, "symmetry_number": 1}}, "the_parted_bond_in_the_product": "S–H 2.72 Å, order 0.04", "reaction_enthalpy_at_298_K_kJ_mol": {"ωB97M-V": -86.1, "PW6B95-D3(BJ)": -99.7, "PBE0-D3(BJ)": -105.2, "r²SCAN-D4": -143.5, "CCSD(T)": -120.0, "range": "57.4 kJ/mol, 52% of their mean size", "signs": "agree"}, "of_which_zero_point_kJ_mol": 9.3, "reaction_entropy_at_298_K_J_mol_K": -144.3, "ωB97M-V_reaction_free_energy_at_1_bar_kJ_mol": {"100 °C": -32.5, "200 °C": -18.4, "300 °C": -4.6, "400 °C": 9.1}, "paths": [{"whole_spin": "singlet", "tries": 64, "path": "The lowest found. A lower one may exist.", "stages": [{"saddle_between": "the reactants' complex and the product, by descents in DFT", "imaginary_mode_cm-1": "516i", "enthalpy_over_the_free_reactants_at_298_K_kJ_mol": {"ωB97M-V": -52.5, "PW6B95-D3(BJ)": -70.0, "PBE0-D3(BJ)": -80.1, "r²SCAN-D4": -116.3, "CCSD(T)": -93.0, "range": "63.8 kJ/mol, 77% of their mean size", "signs": "agree"}, "of_which_zero_point_kJ_mol": 4.2, "entropy_at_298_K_J_mol_K": -143.6, "parting": ["S–H 1.75 Å, order 0.37"], "forming": ["Rh–S 2.30 Å, order 0.84", "Rh–H 1.58 Å, order 0.61"], "charge_on_the_first_reactants_atoms_e": 0.04, "structure_Å": "Rh 0.00 0.00 0.00; C 0.04 -0.83 1.59; O 0.06 -1.36 2.60; Cl 0.27 2.12 0.72; S -0.57 -1.89 -1.19; H 0.90 -1.12 -0.63; H -0.03 -2.94 -0.55"}]}, {"whole_spin": "triplet", "tries": 240, "path": "The lowest found. A lower one may exist.", "stages": [{"saddle_between": "the reactants' complex and the product, by descents in DFT", "imaginary_mode_cm-1": "603i", "enthalpy_over_the_free_reactants_at_298_K_kJ_mol": {"ωB97M-V": 38.3, "PW6B95-D3(BJ)": 29.4, "PBE0-D3(BJ)": 21.2, "r²SCAN-D4": -4.3, "CCSD(T)": 25.7, "range": "42.6 kJ/mol, 179% of their mean size", "signs": "differ"}, "of_which_zero_point_kJ_mol": -2.5, "entropy_at_298_K_J_mol_K": -118.8, "parting": ["S–H 1.84 Å, order 0.33"], "forming": ["Rh–S 2.30 Å, order 0.81", "Rh–H 1.63 Å, order 0.59"], "charge_on_the_first_reactants_atoms_e": 0.02, "spin_on_them": 1.6, "structure_Å": "Rh 0.00 0.00 0.00; C -0.93 -0.43 -1.67; O -1.45 -0.69 -2.64; Cl -1.78 -0.92 1.21; S 1.99 0.72 0.91; H 1.34 0.47 -0.79; H 1.86 2.05 0.74"}], "lowest_complexes_found": [{"what": "the reactants' complex", "enthalpy_over_the_free_reactants_at_298_K_kJ_mol": {"ωB97M-V": -60.4, "PW6B95-D3(BJ)": -62.0, "PBE0-D3(BJ)": -67.7, "r²SCAN-D4": -76.2, "range": "15.8 kJ/mol, 24% of their mean size", "signs": "agree"}, "entropy_at_298_K_J_mol_K": -112.1, "parting": ["S–H 1.35 Å, order 0.95"], "forming": ["Rh–S 2.53 Å, order 0.48", "Rh–H 2.91 Å, order 0.00"], "charge_on_the_first_reactants_atoms_e": -0.19, "spin_on_them": 1.88}]}], "rates": {"whole_spin": "singlet", "°C": [100, 200, 300, 400], "log10_rate_constant_cm3_per_molecule_and_s": {"ωB97M-V": [-9.4, -9.3, -9.4, -9.6], "PW6B95-D3(BJ)": [-9.4, -9.3, -9.3, -9.3], "PBE0-D3(BJ)": [-9.4, -9.3, -9.3, -9.3], "r²SCAN-D4": [-9.4, -9.3, -9.3, -9.3], "CCSD(T)": [-9.4, -9.3, -9.3, -9.3], "range": [0.0, 0.0, 0.1, 0.3]}, "ωB97M-V_log10_chance_per_collision": [0.0, 0.0, -0.1, -0.3], "ωB97M-V_limited_at_300_°C_by": "the reactants' meeting, so this is only a ceiling, and the need to line up can make the real rate far lower", "ωB97M-V_tunnelling_factor_at_the_highest_saddle": [1.0, 1.0, 1.0, 1.0]}, "doubts": ["A single product has to lose its energy in collisions, so at a reactor's low pressure the rate can be far lower, or the product may fall apart in another way.", "Some of these results are doubtful; see the notes after them."], "notes_on_the_results": {"doubts": ["The rate is the singlet path's, which the reactants in their lowest spins can reach only by a change of spin. That crossing wasn't calculated, and can make it far slower.", "The triplet path, which the reactants enter with no crossing, gives a log10 rate constant of -15.7 at 300 °C in ωB97M-V, which is what would remain if they never crossed on the way in.", "Its highest saddle lies below the free reactants in electronic energy, where transition-state theory overstates the rate. No barrier was sought on the way into the complex before it."]}, "run_times": ["search over shapes, conformers and spins, with the learned potential OrbMol-v2, 3 runs (3 to 7 atoms): 6 to 30 s each on 4 vCPUs (AMD EPYC, Intel Xeon).", "ωB97X-D3(BJ) relaxations and vibrations, and single points in four functionals, in PySCF, 2 runs (4 to 7 atoms): 345 to 3,371 s each on 16 vCPUs (AMD EPYC, Intel Xeon).", "ωB97X-D3(BJ) relaxations and vibrations, and single points in four functionals, in PySCF (3 atoms): 7 s on 4 vCPUs (Intel Xeon).", "search for a reaction's path, with the learned potential OrbMol-v2, 3 runs (7 atoms): 105 to 313 s each on 16 vCPUs (AMD EPYC, Intel Xeon).", "ωB97X-D3(BJ) saddle search and vibrations, and single points in four functionals, in PySCF, 2 runs (7 atoms): 803 to 2,186 s each on 8 vCPUs (AMD EPYC).", "CCSD(T) in a triple-zeta basis, and MP2 in that and a quadruple-zeta one, in PySCF, 3 runs (4 to 7 atoms): 470 to 580 s each on 8 vCPUs (AMD EPYC, Intel Xeon).", "ωB97X-D3(BJ) relaxation of a complex, its vibrations, and single points in four functionals, in PySCF (7 atoms): 669 s on 8 vCPUs (AMD EPYC).", "CCSD(T) in a triple-zeta basis, and MP2 in that and a quadruple-zeta one, in PySCF (7 atoms): 4,600 s on 16 vCPUs (AMD EPYC).", "CCSD(T) in a triple-zeta basis, and MP2 in that and a quadruple-zeta one, in PySCF (3 atoms): 4 s on 4 vCPUs (AMD EPYC)."]}